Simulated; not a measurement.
{"formula": "FrF3", "space_group": "P2_12_12_1", "property": "effective masses", "method": {"name": "r²SCAN without spin–orbit coupling or phonons, as the bare bands' conductivity masses, averaged over each edge's carriers at 300 K", "program": "The DFT code and BoltzTraP2 26.3.1"}, "notes": ["A carrier's mass is the harmonic mean over directions.", "The distance to the next band is the least at one k-point, among the states within 0.1 eV of the edge.", "Spin–orbit coupling on its heavy atoms can change the masses markedly.", "Values are capped at 50 mₑ. A heavier mass is only rough, and the interpolation's noise can make it far too light.", "Coordinates of k are in the reciprocal axes of the conventional cell.", "The remaining notes are on the crystal's structure and ground state.", "Nearly all the compounds of Fr from which the hull is built are copies of like elements' compounds, so a missing competing phase is likelier than usual.", "DFT overbinds the F₃⁻ ion. In our test of the free ion, F⁻ and F₂ bind by 1.03 eV in CCSD(T), but by 1.76 in r²SCAN and 1.24 in HSE06. So a crystal that holds it can seem more stable than it is, by about that difference for each ion. In our tests on three salts of Br₃⁻ and I₃⁻, which are measured from the solid halogens, r²SCAN and HSE06 differed by under 0.1 eV, against 0.6 to 0.7 for those of F₃⁻.", "The gap of a halide in r²SCAN is typically 25 to 35% too narrow, by our tests.", "With spin–orbit coupling a gap in r²SCAN is usually too narrow, so it needn't be nearer the real one than the gap without."], "caution": "Some of these results are doubtful; see the notes after them.", "structure": {"cell": {"a": 4.7, "b": 7.401, "c": 10.452}, "sites": [["Fr", "4a", 0.0911, 0.0015, 0.3752], ["F", "4a", 0.0721, 0.7664, 0.6795], ["F", "4a", 0.074, 0.4223, 0.417], ["F", "4a", 0.1792, 0.4214, 0.8652]], "relaxed_in": "r²SCAN", "starting_structure": "a guess, made by putting other elements into another crystal's structure, with its cell estimated from like compounds, by learned potentials and a fit to DFT's volumes"}, "values": {"electron_mass_mₑ": 22, "electron_masses_by_direction_mₑ": {"along a": 10, "along b": 28, "along c": "over 50"}, "electron_density_of_states_mass_mₑ": 24, "effective_density_of_conduction_states_at_300_K_per_cm3": 3e+21, "conduction_bottom_at": "zone-boundary point k = (0, 0.5, 0.5)", "distance_to_the_next_conduction_band_eV": 0.0, "hole_mass_mₑ": 29, "hole_masses_by_direction_mₑ": {"along b": 22, "along a": 28, "along c": 48}, "hole_density_of_states_mass_mₑ": 26, "effective_density_of_valence_states_at_300_K_per_cm3": 3.4e+21, "valence_top_at": "Γ", "distance_to_the_next_valence_band_eV": 0.0}, "ground_state": {"method": "r²SCAN", "program": "dft", "energy_above_hull_meV_per_atom": 0, "magnetic_order": "none"}, "notes_on_the_results": {"notes": ["Electrons, whose edge lies at the zone-boundary point k = (0, 0.5, 0.5): 10.5 mₑ along a, 28.2 along b and 240 along c, with a harmonic mean of 22.2. Their density-of-states mass, with all bands and valleys, is 24.3 mₑ. Two bands meet at the edge, to within 5 meV.", "HSE06 puts the valence top near k = (0.4, 0, 0.1), so the holes' masses may differ from these.", "With spin–orbit coupling the valence top is at a point near k = (0.39, 0, 0.21), so the holes' masses may differ from these.", "The remaining notes are on the crystal's structure and ground state.", "The crystal's relaxation began in space group P2_1 with 16 atoms in the primitive cell, and ended within 0.03 Å of the higher symmetry of space group P2_12_12_1.", "Rough estimates put some other structures of this formula higher. They rest partly on a stored DFT result in the DFT code's r²SCAN, and partly on a structure that a learned potential relaxed, and DFT didn't."], "on_the_method": {"known_error": "We have no test on bands as narrow as its electrons' and holes', whose masses depend strongly on the functional, and whose real carriers often hop as small polarons."}}, "run_times": {"this_property": ["r²SCAN single point with band energies, 4 runs (16 atoms, 30 k-points): from 34 s (bands at 48 k-points) to 3.0 min (bands at 320 k-points) on 16 vCPUs (Intel Xeon), summing to 8.2 min.", "BoltzTraP2, band interpolation and Boltzmann transport (16 atoms, 16 bands, 290 irreducible k-points): 5 s on 4 vCPUs (AMD EPYC).", "Together these used 2.2 vCPU-hours."]}}